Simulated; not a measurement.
{"subject": "a clean grain boundary", "material": "MoP (WC type)", "boundary": "(11-25) twin boundary", "method": "Plane-wave PAW DFT in our DFT code, at 0 K, without vibrations or spin–orbit coupling. The cell is a periodic bicrystal of 84 atoms, with two equivalent boundaries about 13 Å apart. r²SCAN relaxed its atoms (to 0.01 eV/Å, from a shaken start in place of the program's test for saddles) and its third vector, with the other two held at r²SCAN's bulk lattice. The boundary's energy is the bicrystal's excess over the perfect crystal, on the same k-points in the plane. The work of separation is the energy to part one boundary into two faces in 2 times its repeat, so it has no plastic work and no larger reconstruction. The faces are as the cut leaves them, and may keep part of the boundary. They may also be rough, or rebuild within that repeat as they relax. r²SCAN relaxed the faces on a coarser mesh, and their energy is on one as fine as the bicrystal's. Wherever its k-points in the plane aren't the bicrystal's, the work counts from a further single point of the bicrystal on them. The values in PBEsol and RPBE are single points on r²SCAN's structures, scaled evenly to each method's own bulk volume. The bicrystal's mesh has 78 k-points, a Gaussian smearing of 0.15 eV is extrapolated to none, and the smooth cutoff's middle is 450 eV in r²SCAN, 450 eV in PBEsol and 450 eV in RPBE. The search for lower electronic states was on for these energies.", "search": "Potentials only proposed the structures. 1,821 trials, many with annealing, varied the grains' slide and the boundary's number of atoms, in repeats of up to 2 coincidence cells, at the crystal's own composition. Most ran on the learned potential NEP89, and the learned potential PET-MAD ranked the best. The first two searches, which were independent, ended on the same energy. r²SCAN relaxed 4 candidates, and this is the lowest that ended soundly, or the simplest within 0.003 J/m² plus 0.7% of it. The cut is the weakest that the potential found in 801 trials, in the boundary's own repeat and a larger one. It tried flat and wavy cuts, and others from annealing which side each atom goes to, on a fitted count of broken bonds.", "lab_check": "Our energies of conducting compounds' boundaries have no lab check, as we found no usable measurement.", "our_tests": "These are of samples from all our crystals. Of 62 boundaries searched again, about three times as long and from other seeds, 4 fell by 3 to 5% in energy and no other by over 1%. In 30, grains 1.7 times as thick changed the energy by 1.3% on average (at most 6.5%), and the excess volume by 0.03 Å (10% of its mean). Relaxing 13 again, with no symmetry and the program's own tolerances and test for saddles, left 12 within 0.5%, while one grain of the other transformed. On six, VASP's r²SCAN was within 3% of our DFT code's in the work of separation, and in the energy within 4%, or 0.003 J/m² for a twin of 0.02.", "doubts": ["Its work of separation is an upper bound, as a larger repeat or a further search may find a weaker cut."], "geometry": {"relation": "The upper grain is the lower one turned by 180° about the boundary's normal.", "disorientation_deg": 73, "lower_grain's_directions": {"x": "[1-100]", "y": "[5 5 -10 -6]"}, "r²SCAN_lattice_constants_A": [3.235, 3.235, 3.181], "in_series": ["twins by 180° on planes through [1-100], at 43° (twice the plane's angle to (0001))"]}, "boundary_energy_J_m2": {"r²SCAN": 2.086, "PBEsol": 2.112, "RPBE": 1.85}, "work_of_separation_J_m2": {"r²SCAN": 2.65, "PBEsol": 3.13, "RPBE": 2.11}, "agreement": "The methods agree on the sign of the boundary's energy, and span 13% of r²SCAN's value. The methods agree on the sign of the work of separation, and span 38% of r²SCAN's value.", "r²SCAN_plain_faces": {"about": "r²SCAN relaxed the perfect crystal's slab, 14 Å thick or more and in its smallest repeat, at the flat cut on this plane that the potential found weakest. Where the grains' planes differ, it's the mean of their two slabs. They weren't rebuilt, and here lie well above the faces that the boundary's own cut leaves. The work to those faces is the work of that cleaving less the boundary's energy.", "work_of_cleaving_the_perfect_crystal_J_m2": 5.39, "work_of_separation_to_those_faces_J_m2": 3.3}, "r²SCAN_form": {"about": "A bond joins unlike atoms within 3.07 Å, so any between like atoms go uncounted. An atom is disturbed if its nearest shells, of twelve or more atoms, lie, as a root mean square, over a tenth of the shortest bond from their places in either grain. A hole's radius is the distance from its middle to the nearest nucleus. Counts are for one boundary.", "excess_volume_A3_per_A2": 0.41, "repeat_in_coincidence_cells": 1, "repeat's_area_A2": 48.7, "the_boundary's_plane_is": "no mirror or glide plane", "disturbed_atoms_per_nm2": 39.0, "net_bonds_missing_per_nm2": 12.3, "bonds_cut_in_separation_per_nm2": 23.6, "shortest_distances_A": {"bicrystal": {"Mo–Mo": 2.6, "Mo–P": 2.32, "P–P": 2.85}, "bulk": {"Mo–Mo": 3.18, "Mo–P": 2.45, "P–P": 3.18}}, "roomiest_hole's_radius_A": {"bicrystal": 2.22, "bulk": 2.03}}, "r²SCAN_sites": {"about": "The 12 most disturbed of the boundary's unlike sites, and then the bulk's.", "columns": ["element", "height_over_the_boundary_A", "in_each_repeat", "bonds", "shortest_bond_A", "mean_bond_A", "voronoi_volume_A3", "bader_charge_e"], "rows": [["Mo", -0.55, 1, 5, 2.32, 2.42, 14.7, 0.75], ["Mo", 0.71, 1, 5, 2.36, 2.46, 16.3, 0.8], ["P", -0.59, 1, 5, 2.45, 2.5, 16.7, -0.78], ["P", 0.46, 1, 5, 2.37, 2.42, 14.9, -0.74], ["Mo", -0.75, 1, 6, 2.38, 2.58, 16.0, 0.79], ["P", 0.75, 1, 6, 2.4, 2.55, 16.1, -0.84], ["Mo", 1.29, 1, 5, 2.36, 2.44, 15.8, 0.81], ["Mo", -1.49, 1, 5, 2.35, 2.45, 16.1, 0.8], ["P", -1.29, 1, 5, 2.4, 2.44, 15.6, -0.77], ["P", 1.36, 1, 5, 2.48, 2.54, 16.7, -0.71], ["P", 2.09, 1, 5, 2.39, 2.45, 15.8, -0.74], ["P", -1.87, 1, 5, 2.32, 2.47, 15.5, -0.69], ["Mo", "bulk", null, 6, 2.45, 2.45, 14.4, 0.81], ["P", "bulk", null, 6, 2.45, 2.45, 14.4, -0.81]]}, "r²SCAN_other_forms": [{"repeat_in_coincidence_cells": 1, "boundary_energy_J_m2": 2.139, "excess_volume_A3_per_A2": 0.28}, {"repeat_in_coincidence_cells": 2, "boundary_energy_J_m2": 2.166, "excess_volume_A3_per_A2": 0.31}], "r²SCAN_structure": {"about": "The relaxed bicrystal, in Cartesian Å. One boundary lies at z = 12.85, and the other at about 0.", "cell": [[5.604, 0.0, 0.0], [-2.802, 8.691, 0.0], [0.0, 0.0, 25.695]], "atoms": ["P 1.99 3.97 0.46", "Mo 0.03 0.75 0.71", "P -0.74 5.97 0.75", "Mo 3.08 2.04 1.29", "P 2.02 7.18 1.36", "Mo 0.18 3.70 1.99", "P 2.01 0.05 2.09", "Mo 2.98 5.14 2.39", "P 4.86 1.61 2.77", "Mo 0.16 6.69 2.95", "P 2.05 3.05 3.36", "Mo -2.63 8.15 3.57", "P -0.80 4.63 3.93", "Mo 2.97 0.97 4.21", "P 2.04 6.08 4.45", "Mo 0.17 2.50 4.83", "P -0.78 7.60 5.06", "Mo 2.97 4.00 5.40", "P 4.85 0.39 5.67", "Mo 0.16 5.51 5.98", "P 2.04 1.90 6.29", "Mo 2.97 6.99 6.54", "P -0.78 3.41 6.88", "Mo 0.18 8.50 7.16", "P 2.02 4.92 7.46", "Mo 0.16 1.33 7.76", "P -0.77 6.43 8.04", "Mo 2.98 2.84 8.36", "P 2.08 7.92 8.63", "Mo 0.14 4.31 8.95", "P 2.05 0.76 9.23", "Mo 2.99 5.83 9.49", "P 4.80 2.17 9.91", "Mo 0.18 7.36 10.12", "P 1.95 3.72 10.43", "Mo 0.24 0.14 10.67", "P -0.71 5.33 10.97", "Mo 2.91 1.77 11.36", "P 2.04 6.83 11.56", "Mo -0.04 2.86 12.10", "P -0.72 8.34 12.26", "Mo 3.10 4.70 12.30", "P 0.81 4.72 13.30", "Mo 2.77 7.94 13.56", "P 3.54 2.72 13.60", "Mo -0.28 6.65 14.14", "P 0.78 1.51 14.20", "Mo 2.62 4.99 14.83", "P 0.79 8.64 14.94", "Mo -0.18 3.55 15.24", "P -2.06 7.08 15.62", "Mo 2.64 2.00 15.80", "P 0.75 5.64 16.20", "Mo 5.43 0.54 16.42", "P 3.60 4.06 16.78", "Mo -0.17 7.72 17.06", "P 0.77 2.62 17.30", "Mo 2.63 6.19 17.68", "P 3.58 1.09 17.91", "Mo -0.17 4.69 18.25", "P -2.05 8.30 18.52", "Mo 2.64 3.18 18.82", "P 0.76 6.79 19.13", "Mo -0.17 1.70 19.39", "P 3.58 5.28 19.73", "Mo 2.62 0.19 20.01", "P 0.78 3.77 20.31", "Mo 2.64 7.36 20.61", "P 3.57 2.27 20.89", "Mo -0.17 5.86 21.20", "P 0.73 0.77 21.48", "Mo 2.66 4.38 21.80", "P 0.76 7.93 22.08", "Mo -0.19 2.86 22.34", "P -1.99 6.52 22.75", "Mo 2.62 1.33 22.97", "P 0.85 4.98 23.28", "Mo 2.56 8.55 23.52", "P 3.51 3.36 23.82", "Mo -0.11 6.92 24.21", "P 0.76 1.86 24.40", "Mo 2.84 5.83 24.95", "P 3.53 0.35 25.10", "Mo -0.30 4.00 25.15"]}, "notes_on_the_results": {"doubts": ["In r²SCAN the cleaved cell is spin-polarised."]}, "run_times": ["search for the boundary's low forms, on the learned potential NEP89 (in LAMMPS) and the learned potential PET-MAD, 2 runs: 849 to 880 s each on 16 vCPUs (Intel Xeon).", "r²SCAN relaxation of the bulk, in our DFT code (2 atoms): 25 s on 16 vCPUs (AMD EPYC).", "r²SCAN relaxation of one form of the boundary, with single points of it and of the perfect crystal, in our DFT code, 3 runs (80 to 88 atoms): 1,098 to 1,308 s each on 16 vCPUs (Intel Xeon).", "r²SCAN relaxation of one form of the boundary, with single points of it and of the perfect crystal, in our DFT code (164 atoms): 845 s on 32 vCPUs (Intel Xeon).", "r²SCAN single points of the bicrystal and the perfect crystal, in our DFT code (84 atoms): 799 s on 16 vCPUs (AMD EPYC).", "search for the weakest cut, on the learned potential PET-MAD, 2 runs (84 to 168 atoms): 103 to 112 s each on 16 vCPUs (AMD EPYC, Intel Xeon).", "r²SCAN relaxation and single point of the cleaved cell, in our DFT code (84 atoms): 6,002 s on 16 vCPUs (Intel Xeon).", "search for the weakest cut, by annealing on broken bonds and then on the learned potential PET-MAD, 2 runs (84 to 168 atoms): 145 to 547 s each on 16 vCPUs (AMD EPYC, Intel Xeon).", "r²SCAN relaxation and single point of the cleaved cell, in our DFT code, 2 runs (48 to 168 atoms): 66 to 164 s each on one H100.", "r²SCAN single point of the bicrystal, on the k-points of its wider cleaved cell, in our DFT code (84 atoms): 36 s on one H100.", "PBEsol relaxation of the bulk, in our DFT code (2 atoms): 21 s on 16 vCPUs (AMD EPYC).", "PBEsol single points of the bicrystal and the perfect crystal, in our DFT code (84 atoms): 22 s on one H100.", "PBEsol single point of the cleaved cell, in our DFT code (168 atoms): 36 s on one H100.", "PBEsol single point of the bicrystal, on the k-points of its wider cleaved cell, in our DFT code (84 atoms): 21 s on one H100.", "RPBE relaxation of the bulk, in our DFT code (2 atoms): 25 s on 16 vCPUs (AMD EPYC).", "RPBE single points of the bicrystal and the perfect crystal, in our DFT code (84 atoms): 23 s on one H100.", "RPBE single point of the cleaved cell, in our DFT code (168 atoms): 54 s on one H100.", "RPBE single point of the bicrystal, on the k-points of its wider cleaved cell, in our DFT code (84 atoms): 19 s on one H100.", "r²SCAN single points of the bicrystal and the perfect crystal, in our DFT code, 2 runs (88 to 164 atoms): 42 to 77 s each on one H100.", "search for the perfect crystal's weakest flat cut, on the learned potential PET-MAD (48 atoms): 21 s on 8 vCPUs (Intel Xeon)."]}